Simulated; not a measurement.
{"series": "The (0001) films of Ru (hcp)", "what_changes": "the thickness", "about": "These values are gathered from the members' own records, and the series may have further members that aren't given here. A pair of members is compared in the methods that have both. The methods disagree on it if two put it in opposite orders, each by more than any stated margin, and it's otherwise too close to tell if one is within that margin. Signs are counted likewise. A percentage is null where the mean size is within the margin. Agreement between methods doesn't show that they're right.", "quantities": [{"quantity": "the ballistic conductance per area along [11-20], in 1/(fΩ m²)", "methods_and_checks": [{"for": ["0.21 nm, of Ru"], "about": "Plane-wave DFT in VASP, for perfect, free-standing cuts through the crystal, relaxed in r²SCAN in their shortest repeat, and scaled to each other method's lattice. Sizes are nominal. The ballistic conductance counts the open channels at 300 K, and isn't a resistivity. It hasn't been checked against measurements."}, {"for": ["0.43 nm, of Ru2", "0.64 nm, of Ru3", "0.85 nm, of Ru4", "1.07 nm, of Ru5", "1.49 nm, of Ru7", "1.71 nm, of Ru8", "2.35 nm, of Ru11", "2.99 nm, of Ru14"], "about": "Plane-wave DFT in VASP, for perfect, free-standing cuts through the crystal, relaxed in r²SCAN in their shortest repeat, and scaled to each other method's lattice. PBEsol+SOC has spin–orbit coupling. Sizes are nominal. The ballistic conductance counts the open channels at 300 K, and isn't a resistivity. It hasn't been checked against measurements."}], "members": [{"member": "0.21 nm, of Ru", "note": "It has moments in r²SCAN, unlike the bulk in these runs. r²SCAN tends to overestimate a metal's moments, so they may be too large or spurious.", "r²SCAN": 2.99, "PBEsol": 3.79, "RPBE": 3.26}, {"member": "0.43 nm, of Ru2", "r²SCAN": 1.58, "PBEsol": 1.59, "RPBE": 1.57, "PBEsol+SOC": 1.57}, {"member": "0.64 nm, of Ru3", "r²SCAN": 1.64, "PBEsol": 1.67, "RPBE": 1.62, "PBEsol+SOC": 1.67}, {"member": "0.85 nm, of Ru4", "r²SCAN": 1.83, "PBEsol": 1.83, "RPBE": 1.8, "PBEsol+SOC": 1.8}, {"member": "1.07 nm, of Ru5", "r²SCAN": 1.77, "PBEsol": 1.81, "RPBE": 1.74, "PBEsol+SOC": 1.78}, {"member": "1.49 nm, of Ru7", "r²SCAN": 1.56, "PBEsol": 1.6, "RPBE": 1.55, "PBEsol+SOC": 1.59}, {"member": "1.71 nm, of Ru8", "r²SCAN": 1.51, "PBEsol": 1.54, "RPBE": 1.49, "PBEsol+SOC": 1.53}, {"member": "2.35 nm, of Ru11", "r²SCAN": 1.51, "PBEsol": 1.53, "RPBE": 1.48, "PBEsol+SOC": 1.52}, {"member": "2.99 nm, of Ru14", "r²SCAN": 1.5, "PBEsol": 1.51, "RPBE": 1.48, "PBEsol+SOC": 1.5}], "agreement": {"margin": 0.04, "all methods": {"on_each_member's_sign": {"agree": 9, "disagree": 0}, "on_each_pair's_order": {"agree": 30, "disagree": 0, "too_close_to_tell": 6}}, "PBEsol against r²SCAN": {"on_each_member's_sign": {"agree": 9, "disagree": 0}, "on_each_pair's_order": {"agree": 31, "disagree": 0, "too_close_to_tell": 5}, "mean_difference": 0.109, "mean_absolute_difference_as_percent_of_the_mean_size": 6.2, "mean_absolute_difference_in_changes_between_members_as_percent_of_their_mean_size": 44.7}, "RPBE against r²SCAN": {"on_each_member's_sign": {"agree": 9, "disagree": 0}, "on_each_pair's_order": {"agree": 32, "disagree": 0, "too_close_to_tell": 4}, "mean_difference": 0.0111, "mean_absolute_difference_as_percent_of_the_mean_size": 2.8, "mean_absolute_difference_in_changes_between_members_as_percent_of_their_mean_size": 17.3}, "PBEsol+SOC against r²SCAN": {"on_each_member's_sign": {"agree": 8, "disagree": 0}, "on_each_pair's_order": {"agree": 22, "disagree": 0, "too_close_to_tell": 6}, "mean_difference": 0.0075, "mean_absolute_difference_as_percent_of_the_mean_size": 1.1, "mean_absolute_difference_in_changes_between_members_as_percent_of_their_mean_size": 16.9}}}, {"quantity": "the ballistic conductance per area along [1-100], in 1/(fΩ m²)", "methods_and_checks": [{"for": ["0.21 nm, of Ru"], "about": "Plane-wave DFT in VASP, for perfect, free-standing cuts through the crystal, relaxed in r²SCAN in their shortest repeat, and scaled to each other method's lattice. Sizes are nominal. The ballistic conductance counts the open channels at 300 K, and isn't a resistivity. It hasn't been checked against measurements."}, {"for": ["0.43 nm, of Ru2", "0.64 nm, of Ru3", "0.85 nm, of Ru4", "1.07 nm, of Ru5", "1.49 nm, of Ru7", "1.71 nm, of Ru8", "2.35 nm, of Ru11", "2.99 nm, of Ru14"], "about": "Plane-wave DFT in VASP, for perfect, free-standing cuts through the crystal, relaxed in r²SCAN in their shortest repeat, and scaled to each other method's lattice. PBEsol+SOC has spin–orbit coupling. Sizes are nominal. The ballistic conductance counts the open channels at 300 K, and isn't a resistivity. It hasn't been checked against measurements."}], "members": [{"member": "0.21 nm, of Ru", "note": "It has moments in r²SCAN, unlike the bulk in these runs. r²SCAN tends to overestimate a metal's moments, so they may be too large or spurious.", "r²SCAN": 2.93, "PBEsol": 3.69, "RPBE": 3.19}, {"member": "0.43 nm, of Ru2", "r²SCAN": 1.56, "PBEsol": 1.56, "RPBE": 1.55, "PBEsol+SOC": 1.55}, {"member": "0.64 nm, of Ru3", "r²SCAN": 1.6, "PBEsol": 1.63, "RPBE": 1.57, "PBEsol+SOC": 1.62}, {"member": "0.85 nm, of Ru4", "r²SCAN": 1.82, "PBEsol": 1.83, "RPBE": 1.8, "PBEsol+SOC": 1.8}, {"member": "1.07 nm, of Ru5", "r²SCAN": 1.74, "PBEsol": 1.78, "RPBE": 1.71, "PBEsol+SOC": 1.76}, {"member": "1.49 nm, of Ru7", "r²SCAN": 1.54, "PBEsol": 1.58, "RPBE": 1.52, "PBEsol+SOC": 1.57}, {"member": "1.71 nm, of Ru8", "r²SCAN": 1.49, "PBEsol": 1.52, "RPBE": 1.47, "PBEsol+SOC": 1.51}, {"member": "2.35 nm, of Ru11", "r²SCAN": 1.49, "PBEsol": 1.5, "RPBE": 1.46, "PBEsol+SOC": 1.49}, {"member": "2.99 nm, of Ru14", "r²SCAN": 1.47, "PBEsol": 1.48, "RPBE": 1.45, "PBEsol+SOC": 1.47}], "agreement": {"margin": 0.04, "all methods": {"on_each_member's_sign": {"agree": 9, "disagree": 0}, "on_each_pair's_order": {"agree": 29, "disagree": 0, "too_close_to_tell": 7}}, "PBEsol against r²SCAN": {"on_each_member's_sign": {"agree": 9, "disagree": 0}, "on_each_pair's_order": {"agree": 30, "disagree": 0, "too_close_to_tell": 6}, "mean_difference": 0.103, "mean_absolute_difference_as_percent_of_the_mean_size": 5.9, "mean_absolute_difference_in_changes_between_members_as_percent_of_their_mean_size": 43.4}, "RPBE against r²SCAN": {"on_each_member's_sign": {"agree": 9, "disagree": 0}, "on_each_pair's_order": {"agree": 31, "disagree": 0, "too_close_to_tell": 5}, "mean_difference": 0.00889, "mean_absolute_difference_as_percent_of_the_mean_size": 2.8, "mean_absolute_difference_in_changes_between_members_as_percent_of_their_mean_size": 16.8}, "PBEsol+SOC against r²SCAN": {"on_each_member's_sign": {"agree": 8, "disagree": 0}, "on_each_pair's_order": {"agree": 21, "disagree": 0, "too_close_to_tell": 7}, "mean_difference": 0.0075, "mean_absolute_difference_as_percent_of_the_mean_size": 0.9, "mean_absolute_difference_in_changes_between_members_as_percent_of_their_mean_size": 14.3}}}, {"quantity": "the excess energy over the bulk and any surplus element, for the nominal surface, as a mean of both faces, in J/m²", "methods_and_checks": [{"for": ["0.21 nm, of Ru"], "about": "Plane-wave DFT in VASP, for perfect, free-standing cuts through the crystal, relaxed in r²SCAN in their shortest repeat, and scaled to each other method's lattice. Sizes are nominal. The ballistic conductance counts the open channels at 300 K, and isn't a resistivity. It hasn't been checked against measurements."}, {"for": ["0.43 nm, of Ru2", "0.64 nm, of Ru3", "0.85 nm, of Ru4", "1.07 nm, of Ru5", "1.49 nm, of Ru7", "1.71 nm, of Ru8", "2.35 nm, of Ru11", "2.99 nm, of Ru14"], "about": "Plane-wave DFT in VASP, for perfect, free-standing cuts through the crystal, relaxed in r²SCAN in their shortest repeat, and scaled to each other method's lattice. PBEsol+SOC has spin–orbit coupling. Sizes are nominal. The ballistic conductance counts the open channels at 300 K, and isn't a resistivity. It hasn't been checked against measurements."}], "members": [{"member": "0.21 nm, of Ru", "note": "It has moments in r²SCAN, unlike the bulk in these runs. r²SCAN tends to overestimate a metal's moments, so they may be too large or spurious.", "r²SCAN": 3.0, "PBEsol": 3.57, "RPBE": 2.78}, {"member": "0.43 nm, of Ru2", "r²SCAN": 2.73, "PBEsol": 2.92, "RPBE": 2.31}, {"member": "0.64 nm, of Ru3", "r²SCAN": 2.73, "PBEsol": 2.93, "RPBE": 2.31}, {"member": "0.85 nm, of Ru4", "r²SCAN": 2.85, "PBEsol": 3.05, "RPBE": 2.42}, {"member": "1.07 nm, of Ru5", "r²SCAN": 2.85, "PBEsol": 3.05, "RPBE": 2.42}, {"member": "1.49 nm, of Ru7", "r²SCAN": 2.82, "PBEsol": 3.02, "RPBE": 2.4}, {"member": "1.71 nm, of Ru8", "r²SCAN": 2.84, "PBEsol": 3.04, "RPBE": 2.41}, {"member": "2.35 nm, of Ru11", "r²SCAN": 2.83, "PBEsol": 3.03, "RPBE": 2.4}, {"member": "2.99 nm, of Ru14", "r²SCAN": 2.84, "PBEsol": 3.04, "RPBE": 2.41}], "agreement": {"margin": 0.03, "all methods": {"on_each_member's_sign": {"agree": 9, "disagree": 0}, "on_each_pair's_order": {"agree": 20, "disagree": 0, "too_close_to_tell": 16}}, "PBEsol against r²SCAN": {"on_each_member's_sign": {"agree": 9, "disagree": 0}, "on_each_pair's_order": {"agree": 20, "disagree": 0, "too_close_to_tell": 16}, "mean_difference": 0.24, "mean_absolute_difference_as_percent_of_the_mean_size": 8.5, "mean_absolute_difference_in_changes_between_members_as_percent_of_their_mean_size": 100.7}, "RPBE against r²SCAN": {"on_each_member's_sign": {"agree": 9, "disagree": 0}, "on_each_pair's_order": {"agree": 20, "disagree": 0, "too_close_to_tell": 16}, "mean_difference": -0.403, "mean_absolute_difference_as_percent_of_the_mean_size": 14.2, "mean_absolute_difference_in_changes_between_members_as_percent_of_their_mean_size": 59.6}}}]}